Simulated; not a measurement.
{"capacitor": "A film of wurtzite AlN (0001), 8 cation planes thick, at the polar bulk's lattice, between Ti(0001) electrodes", "model": "It's a periodic stack at 0 K, which starts as one domain with abrupt, coherent interfaces, though the search may move their outermost anions. One slab of the electrode joins the film's top to the next image's bottom, which shorts the capacitor. The cell's area is 8.3 Å², each plane has 1 of the film's cations, and the electrodes are strained onto it. Unless a change is named, the film starts stoichiometric, in whole bilayers. Polarisation is counted from the flat, layered form's, so it points to the metal-polar face.", "method": "Plane-wave PAW DFT in VASP 6.6.1 at 520 eV, with 16 irreducible k-points, Gaussian smearing of 0.15 eV and no spin. For each face the learned potential PET-MAD proposed structures, from a basin-hopping search of the registry and the outermost atoms' places, at one orientation of the electrode. Where it found several low ones, they were ranked by three DFT steps each, in a film of 6 cation planes whose middle was held as in the bulk. The whole stack's atoms and its third cell vector were then relaxed in r²SCAN+rVV10, with PET-MAD proposing the steps. Every other method is a single point on that structure. A barrier is the distance from the Fermi level to the film's band edge, extrapolated to its outermost cations along the straight line of the electrostatic potential at its middle's atoms, whose slope is the field. In a polar (001) fluorite that line is fitted with a tail from each face, which falls to 31% a plane, so its field is the one that the middle would have without the faces' distortions. r²SCAN+rVV10's edges are those of a crystal that repeats the film's middle, on a Γ-centred mesh and without spin–orbit coupling. Each other method's edges are those, moved by its difference from r²SCAN+rVV10 in the bulk. r²SCAN+rVV10, PBEsol, LDA and RPBE, whose gaps are too small, are each self-consistent in the whole stack, as is TASK, whose gap is wider. The values with HSE06's edges keep r²SCAN+rVV10's potential and Fermi level in the stack. Here HSE06 is also self-consistent in the whole stack, electrode included, on a coarser mesh of 6 irreducible k-points. Its difference from r²SCAN+rVV10 on that mesh is added to r²SCAN+rVV10's values on the usual one. A hybrid isn't reliable in metals, so neither HSE06 value is a reference for the other. As a second code, Quantum ESPRESSO 7.5 repeats PBEsol on the same structure and k-points, with PseudoDojo's norm-conserving pseudopotentials at 84 Ry.", "known_errors": "These ideal interfaces miss our marks against measured ones, which are rough, oxidised and full of defects. Our 52 barriers with HSE06's edges are a mean of 0.6 eV (28%) off, counting three that we couldn't calculate as wholly wrong, and their changes between electrodes 0.47 eV (94%), with 71% of signs right. In GaN the Fermi level always came out too near the valence band, by up to 1.2 eV. In our own tests, HSE06 in the whole stack differed from its edges alone by a mean of 0.15 eV, and by up to 0.7 (25%). An electrode twice as thick moved two stacks' barriers by up to 0.07 eV (3%), and Quantum ESPRESSO matched VASP's PBEsol barriers to a mean of 0.01 eV (under 1%). Faces of nearly the same energy can have very different barriers, and the search can miss a lower one. Between HfO₂, Hf₀.₅Zr₀.₅O₂ and ZrO₂ on one electrode, beyond the usual shift between those films, 30% of the barriers differed by over 0.25 eV (14% of their mean), and the worst by 2.5 eV, which can reverse the change on switching. So such a difference may come from the face that was found, and not from the film or electrode.", "numerical_checks": "The relaxation took 5 DFT points, and left a largest force of 0.028 eV/Å. A single point with spin ended with no moment over 0.05 µB. A finer k-mesh moves PBEsol's barriers by up to 0.010 eV (0.2% of its gap), and the voltage across the film from 0.976 to 0.961 V (by 2%).", "doubts": ["The electrode is strained by up to 5.9%.", "Some of these results are doubtful; see the notes after them."], "the_film's_bulk": {"lattice": "stress-free", "atoms_in_its_cell": 4, "that_cell's_r²SCAN+rVV10_edges_A": [3.101, 3.101, 4.968], "angles_deg": [90.0, 90.0, 120.0], "gaps_eV": {"r²SCAN+rVV10": 4.93, "PBEsol": 4.22, "LDA": 4.32, "RPBE": 4.34, "TASK": 6.01, "HSE06": 5.67}, "the_polar_phase's_r²SCAN+rVV10_polarisation_across_the_film_uC_per_cm2": 135.2, "its_PBEsol_optical_permittivity": 4.7}, "the_electrodes": {"crystal": "hcp Ti", "face": "Ti(0001)", "r²SCAN+rVV10_bulk_a_b_c_A": [2.927, 2.927, 4.626], "principal_strains_to_fit_the_film_percent": [5.9, 5.9], "atomic_planes": 6, "atoms_in_its_first_plane": {"Ti": 1}}, "outcome_polarised_upwards": "It stays polar, with 102% of the bulk's polarisation across its middle.", "barriers_at_the_bottom_and_top_eV": {"HSE06's edges on r²SCAN+rVV10's line-up": {"for_electrons": [2.19, 3.31], "for_holes": [3.51, 2.39]}, "r²SCAN+rVV10": {"for_electrons": [2.1, 3.21], "for_holes": [2.86, 1.75]}, "PBEsol": {"for_electrons": [1.7, 2.67], "for_holes": [2.55, 1.58]}, "LDA": {"for_electrons": [1.79, 2.75], "for_holes": [2.57, 1.6]}, "RPBE": {"for_electrons": [1.78, 2.8], "for_holes": [2.59, 1.57]}, "TASK": {"for_electrons": [2.82, 4.12], "for_holes": [3.23, 1.92]}, "HSE06 in the whole stack": {"for_electrons": [2.37, 3.49], "for_holes": [3.33, 2.21]}, "PBEsol in Quantum ESPRESSO": {"for_electrons": [1.69, 2.67], "for_holes": [2.55, 1.56]}}, "upward_field_in_the_film_MV_per_cm": {"r²SCAN+rVV10": 6.3, "PBEsol": 5.5, "LDA": 5.5, "RPBE": 5.8, "TASK": 7.4, "HSE06 in the whole stack": 6.4, "PBEsol in Quantum ESPRESSO": 5.6}, "barriers_on_the_coarser_mesh_eV": {"r²SCAN+rVV10": {"for_electrons": [2.15, 3.18], "for_holes": [2.81, 1.78]}, "HSE06": {"for_electrons": [2.42, 3.45], "for_holes": [3.28, 2.25]}}, "notes_on_the_results": {"doubts": ["In this stack, the bottom face reacted in the search and isn't abrupt, as the electrode took 1 of the film's N in each cell, against 1 of its cations in a plane.", "In this stack, the top face reacted in the search and isn't abrupt, as the electrode took 1 of the film's N in each cell, against 1 of its cations in a plane."]}, "run_times": ["search for an interface's structure with the learned potential PET-MAD, 2 runs (14 atoms): 77 to 96 s each on 32 vCPUs (AMD EPYC).", "first relaxation of a capacitor with the learned potential PET-MAD, 3 runs (18 to 22 atoms): 11 to 17 s each on 8 vCPUs (AMD EPYC).", "PBEsol single points of a capacitor, and of a crystal that repeats its film's middle, in Quantum ESPRESSO (22 atoms): 92 s on 32 vCPUs (Intel Xeon)."]}